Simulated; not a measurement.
{"series": "Core-level shifts of Zn in zinc-blende GaP", "what_changes": "its site, its partner and the charge", "about": "These values are gathered from the members' own records, and the series may have further members that aren't given here. A pair of members is compared in the methods that have both. The methods disagree on it if two put it in opposite orders, each by more than any stated margin, and it's otherwise too close to tell if one is within that margin. Signs are counted likewise. A percentage is null where the mean size is within the margin. Agreement between methods doesn't show that they're right.", "quantities": [{"quantity": "its Zn 2p shift, against the line of Zn_Ga(-1) in the same crystal, in eV", "methods_and_checks": ["Each is a ΔSCF shift in VASP, with a whole core hole, on r²SCAN's structure in a cell of 216 sites, and is positive for a higher binding energy. A small v is a vacancy. This method missed its lab check: r²SCAN's shifts of hosts' atoms were a mean 56% off those measured for the same bonds at surfaces, at interfaces and in films, mostly too large at charged defects and too small at neutral ones, and its shifts of guests were 89% off. That of Si–H in silicon had the wrong sign, and no metal's line was checked. With one k-point, atoms that should be alike beside a deep defect in silicon can differ in their places and shifts, and the most shifted of them is the one given. This host has shown the same error."], "members": [{"member": "N_P–Zn_Ga(-1)", "note": "The Zn has 1 N at 2.13 Å and 3 P at 2.41 Å.", "r²SCAN": 0.13, "HSE06": 0.15, "PBEsol": 0.08}, {"member": "O_P–Zn_Ga(0)", "note": "The Zn has 3 P at 2.29 Å.", "r²SCAN": 0.92, "HSE06": 0.95, "PBEsol": 0.81}, {"member": "S_P–Zn_Ga(0)", "note": "The Zn has 3 P at 2.33 Å and 1 S at 2.49 Å.", "r²SCAN": 0.6, "HSE06": 0.62, "PBEsol": 0.54}, {"member": "Si_Ga–Zn_Ga(0)", "note": "The Zn has 4 P at 2.34 to 2.39 Å.", "r²SCAN": 0.35, "HSE06": 0.36, "PBEsol": 0.33}, {"member": "Te_P–Zn_Ga(0)", "note": "The Zn has 3 P at 2.32 Å and 1 Te at 2.65 Å.", "r²SCAN": 0.56, "HSE06": 0.57, "PBEsol": 0.52}, {"member": "Zn_Ga–H_i(0)", "note": "The Zn has 1 H at 1.89 Å and 3 P at 2.29 Å.", "r²SCAN": 0.96, "HSE06": 0.97, "PBEsol": 0.87}, {"member": "Zn_Ga–v_P(+2)", "note": "The Zn has 3 P at 2.29 Å.", "r²SCAN": 1.45, "HSE06": 1.5, "PBEsol": 1.34}, {"member": "Zn_Ga–v_P(0)", "note": "The Zn has 3 P at 2.29 Å.", "r²SCAN": 0.89, "HSE06": 0.91, "PBEsol": 0.78}], "agreement": {"margin": 0.1, "all methods": {"on_each_member's_sign": {"agree": 7, "disagree": 0, "too_close_to_tell": 1}, "on_each_pair's_order": {"agree": 24, "disagree": 0, "too_close_to_tell": 4}}, "HSE06 against r²SCAN": {"on_each_member's_sign": {"agree": 8, "disagree": 0}, "on_each_pair's_order": {"agree": 24, "disagree": 0, "too_close_to_tell": 4}, "mean_difference": 0.0212, "mean_absolute_difference_as_percent_of_the_mean_size": 2.9, "mean_absolute_difference_in_changes_between_members_as_percent_of_their_mean_size": 3.0}, "PBEsol against r²SCAN": {"on_each_member's_sign": {"agree": 7, "disagree": 0, "too_close_to_tell": 1}, "on_each_pair's_order": {"agree": 24, "disagree": 0, "too_close_to_tell": 4}, "mean_difference": -0.0737, "mean_absolute_difference_as_percent_of_the_mean_size": 10.1, "mean_absolute_difference_in_changes_between_members_as_percent_of_their_mean_size": 8.7}}}]}